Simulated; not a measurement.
{"subject": "Segregation of Se to the Σ9 (114)[1-10] symmetric tilt boundary of Mo (bcc)", "series": ["Guests at the Σ9 (114)[1-10] symmetric tilt boundary of Mo (bcc), in which the guest changes", "Se at the grain boundaries of Mo (bcc), in which the boundary changes", "Se at the Σ9 (114)[1-10] symmetric tilt boundary of bcc metals, in which the host changes"], "method": "Plane-wave PAW r²SCAN, at a cutoff of 450 eV, with no spin–orbit coupling, zero-point energy or entropy. The periodic cell has 144 sites and one guest for every 0.84 nm² of the boundary, 8.9 Å from its images. Its size is fixed, and its second boundary, whose atoms are held, is 13.6 Å away. The learned potential PET-MAD proposed forms at the boundary from 25 starts. r²SCAN relaxed 7 of those forms, mostly the likeliest to be lowest. The perfect crystal, in a cell of 128 sites, was searched likewise. The starts had the guest both on sites and in holes, and an atom that it replaces goes to the perfect crystal. A guest beside a vacancy wasn't tried, and a large one may lie lower there. Relaxations ran to 0.015 eV/Å, looser than the program's default, on 5 k-points with a Gaussian smearing of 0.25 eV. Each energy is a single point on 24 k-points, at a smearing of 0.15 eV, with a search for lower electronic states, extrapolated to no smearing. In those the program solves a few k-points and interpolates to the rest, which isn't its default, and the search's trials take a coarser mesh. The other cells' meshes are about as dense. The other methods are such single points on r²SCAN's lowest structures, scaled to their own volume of Mo: PBEsol (300 eV, lengths × 0.9932) and RPBE (300 eV, lengths × 1.008). Neighbours are an element's atoms up to 1.25 times as far as its nearest. A segregation energy is a form's energy less that of the guest's lowest form in the perfect crystal, so a negative one means that the boundary binds it. Whether the guest would dissolve or precipitate isn't tested.", "known_errors": "In our tests on 14 cases in metals, twice the area moved the lowest segregation energy by 0.04 eV on average (6% of the mean size, and at most 0.20 eV), and the change in the work of separation by 0.05 eV on average (5% of the mean size, and at most 0.39 eV). Harder searches on other potentials found a form over 0.05 eV lower, in the bulk or at the boundary, in none of 40 random cases, and on the faces in 1 of 40.", "lab_check": "This sort missed its lab check, of segregation energies in metals. Differences between guests' enthalpies in one metal were off by 0.43 eV, or 139% of their measured size. The median of three of our higher-energy boundaries stood for a polycrystal. Ours is the lowest site's energy at 0 K, while a measurement is made hot, and averages over many sites.", "clean_boundary": {"method": "r²SCAN", "crystal": "bcc", "sigma": 9, "disorientation_deg": 38.94, "energy_J_m2": 2.092, "excess_volume_A": 0.28, "work_of_separation_J_m2": 4.62, "roomiest_hole_radius_A": 2.16, "roomiest_hole_radius_in_the_bulk_A": 1.76, "repeat_in_coincidence_cells": 1, "found_by": "A search of 4,079 trials on interatomic potentials, ranked by the learned PET-MAD, varied the grains' slide, the boundary's number of atoms and its repeat, at the crystal's composition. r²SCAN relaxed the lowest candidates, and this is the lowest of those that ended soundly, or the simplest that ties with it."}, "in_the_perfect_crystal": [{"form": "in place of Mo", "r²SCAN": {"site_without_the_guest": {"neighbours": "14 Mo at a mean 2.91 Å", "Voronoi_volume_A3": 15.6}, "guest_to_neighbours_A": {"Mo": [2.74, 2.74, 2.74, 2.74, 2.74, 2.74, 2.74, 2.75, 3.17, 3.18, 3.18, 3.18, 3.18, 3.18]}, "guest_Voronoi_volume_A3": 15.9, "largest_move_of_the_host_A": 0.03, "guest_Bader_charge_e": -0.89}}], "at_the_boundary": [{"form": "in place of Mo, on the plane (the tightest site)", "such_places_per_nm2": 4.75, "r²SCAN": {"site_without_the_guest": {"neighbours": "11 Mo at a mean 2.78 Å", "Voronoi_volume_A3": 15.1}, "guest_to_neighbours_A": {"Mo": [2.52, 2.56, 2.59, 2.66, 2.66, 2.66, 2.66, 2.92, 2.96]}, "guest_Voronoi_volume_A3": 14.9, "largest_move_of_the_host_A": 0.16, "guest_Bader_charge_e": -1.07, "segregation_energy_eV": -1.84}}, {"form": "interstitial, on the plane", "such_places_per_nm2": 9.5, "r²SCAN": {"nearest_site_of_the_clean_cell_A": 1.49, "guest_to_neighbours_A": {"Mo": [2.43, 2.51, 2.51, 2.51, 2.52, 2.57, 2.66]}, "guest_Voronoi_volume_A3": 15.1, "largest_move_of_the_host_A": 1.0, "guest_Bader_charge_e": -0.95, "segregation_energy_eV": -1.68}}, {"form": "in place of Mo, 1.3 Å from the plane", "such_places_per_nm2": 4.75, "r²SCAN": {"site_without_the_guest": {"neighbours": "11 Mo at a mean 2.84 Å", "Voronoi_volume_A3": 16.3}, "guest_to_neighbours_A": {"Mo": [2.59, 2.61, 2.66, 2.67, 2.67, 2.67, 2.69, 3.04, 3.18, 3.22, 3.22]}, "guest_Voronoi_volume_A3": 16.3, "largest_move_of_the_host_A": 0.18, "guest_Bader_charge_e": -0.95, "segregation_energy_eV": -1.36}}, {"form": "in place of Mo, 1.5 Å from the plane", "such_places_per_nm2": 4.75, "r²SCAN": {"site_without_the_guest": {"neighbours": "13 Mo at a mean 2.89 Å", "Voronoi_volume_A3": 15.7}, "guest_to_neighbours_A": {"Mo": [2.6, 2.6, 2.66, 2.66, 2.66, 2.66, 2.7, 3.03, 3.1, 3.21, 3.21]}, "guest_Voronoi_volume_A3": 16.1, "largest_move_of_the_host_A": 0.57, "guest_Bader_charge_e": -0.96, "segregation_energy_eV": -1.34}}, {"form": "in place of Mo, 2.1 Å from the plane", "such_places_per_nm2": 4.75, "r²SCAN": {"site_without_the_guest": {"neighbours": "13 Mo at a mean 2.90 Å", "Voronoi_volume_A3": 16.2}, "guest_to_neighbours_A": {"Mo": [2.54, 2.57, 2.66, 2.72, 2.76, 2.91, 3.01, 3.06, 3.17]}, "guest_Voronoi_volume_A3": 17.4, "largest_move_of_the_host_A": 0.6, "guest_Bader_charge_e": -0.88, "segregation_energy_eV": -1.15}}, {"form": "in place of Mo, on the plane (the roomiest site)", "such_places_per_nm2": 4.75, "r²SCAN": {"site_without_the_guest": {"neighbours": "12 Mo at a mean 3.05 Å", "Voronoi_volume_A3": 19.3}, "guest_off_that_site_A": 0.93, "guest_to_neighbours_A": {"Mo": [2.52, 2.63, 2.64, 2.65, 2.71, 2.74]}, "guest_Voronoi_volume_A3": 19.2, "largest_move_of_the_host_A": 0.16, "guest_Bader_charge_e": -0.77, "segregation_energy_eV": -1.12}}], "lowest_form": {"segregation_energy_eV": {"r²SCAN": -1.84, "PBEsol": -1.64, "RPBE": -1.59}, "agreement": "The methods agree on the sign. In r²SCAN, PBEsol and RPBE the boundary binds the guest. They span 0.25 eV, or 14% of the largest."}, "cohesion": {"method": "The cell is parted at the weakest cut that was found for the clean boundary (others may be as weak) by 13 Å of vacuum, with a dipole correction, and relaxed. The change in the work of separation is the guest's energy on the faces less that in its lowest form at the boundary (Rice and Wang's measure), so a positive one strengthens it and a negative one embrittles it. This is ideal brittle parting, with no plasticity, and it matters only as far as the guest gathers there. r²SCAN relaxed 3 of the potential's forms on the faces.", "lab_check": "This sort passed its lab check, of the sign of a guest's effect on cohesion in metals. Most of those measurements are loose, and the size of the change is unchecked.", "with_the_guest_in_its_lowest_form_on_or_just_under_either_face": {"form": "added, 1.4 Å beyond the outermost plane of a face", "r²SCAN": {"guest_to_neighbours_A": {"Mo": [2.6, 2.6, 2.65, 2.75]}, "largest_move_of_the_host_A": 0.11, "guest_Bader_charge_e": -0.88, "change_in_work_function_eV": 0.21, "segregation_energy_eV": -4.83}, "change_in_work_of_separation_eV_per_guest": {"r²SCAN": -2.99, "PBEsol": -2.62, "RPBE": -2.88}, "at_this_coverage": {"r²SCAN": {"J_m2": -0.57, "percent_of_the_clean_work": -12.3}}, "agreement": "The methods agree on the sign. In r²SCAN, PBEsol and RPBE it lowers the work of separation of the boundary. They span 0.37 eV, or 12% of the largest."}, "with_the_guest_left_where_that_cut_finds_it": {"form": "1.4 Å beyond the outermost plane of a face, with one Mo site left empty on the other face", "r²SCAN": {"site_without_the_guest": {"neighbours": "5 Mo at a mean 2.65 Å"}, "guest_to_neighbours_A": {"Mo": [2.6, 2.6, 2.65, 2.75]}, "largest_move_of_the_host_A": 0.11, "guest_Bader_charge_e": -0.88, "change_in_work_function_eV": 0.21, "segregation_energy_eV": -4.57}, "change_in_work_of_separation_eV_per_guest": {"r²SCAN": -2.73, "PBEsol": -2.39, "RPBE": -2.66}, "at_this_coverage": {"r²SCAN": {"J_m2": -0.52, "percent_of_the_clean_work": -11.2}}, "agreement": "The methods agree on the sign. In r²SCAN, PBEsol and RPBE it lowers the work of this parting, which isn't the easiest. They span 0.34 eV, or 12% of the largest."}}, "structure": {"about": "The lowest form at the boundary, relaxed in r²SCAN, in Å, from the guest outwards. The boundary is normal to z.", "cell": [[8.912, 0.0, 0.0], [0.0, 9.452, 0.0], [0.0, 0.0, 27.294]], "atoms": "Se 0.00 0.00 0.00; Mo 0.00 -1.60 -1.95; Mo 0.00 -1.70 1.91; Mo 0.00 2.59 0.05; Mo -2.22 0.51 -1.36; Mo 2.23 0.51 -1.36; Mo 2.24 0.44 1.36; Mo -2.24 0.44 1.36; Mo 0.00 0.98 2.75; Mo 0.00 1.06 -2.76; Mo 2.27 -2.21 0.20; Mo -2.27 -2.22 0.19; Mo -2.22 -1.07 -3.45; Mo 2.23 -1.08 -3.45; Mo 2.23 3.01 2.00; Mo -2.23 3.01 2.00; Mo 2.23 -1.16 3.45; Mo -2.23 -1.16 3.45; Mo 2.23 3.08 -2.02; Mo -2.23 3.08 -2.02; Mo 0.00 -4.17 -1.35; Mo -4.45 -0.06 -0.02; Mo 0.00 -4.27 1.37; Mo 0.00 3.57 3.45; Mo 0.00 -0.54 -4.95; Mo 0.00 -0.64 4.94; Mo 2.22 1.50 4.24; Mo -2.22 1.50 4.24; Mo 0.00 3.66 -3.44; Mo 2.22 1.59 -4.24; Mo -2.22 1.59 -4.24; Mo -2.22 -3.66 -2.73; Mo 2.22 -3.66 -2.73; Mo -2.23 4.63 -0.01; Mo 2.23 4.63 -0.01; Mo 4.45 2.56 0.15; Mo 2.22 -3.75 2.75; Mo -2.22 -3.75 2.75; Mo -4.45 -1.64 -2.04; Mo 4.46 -1.72 2.00; Mo 0.00 -3.15 -4.24; Mo 4.46 0.97 2.76; Mo 0.00 -3.24 4.24; Mo -4.45 1.06 -2.75; Mo 0.00 1.99 5.70; Mo 0.00 2.09 -5.70; Mo -4.45 -4.18 -1.37; Mo 4.46 -4.27 1.36; Mo 4.45 3.57 3.45; Mo -2.23 -2.63 -5.71; Mo 2.23 -2.63 -5.71; Mo 4.46 -0.53 -4.96; Mo 4.46 -0.62 4.95; Mo -2.23 -2.73 5.71; Mo 2.23 -2.73 5.71; Mo 4.46 3.66 -3.45; Mo -2.22 -0.02 -6.42; Mo 2.23 -0.02 -6.42; Mo -2.23 -0.11 6.42; Mo 2.23 -0.11 6.42; Mo -2.23 4.10 4.95; Mo 2.22 4.10 4.95; Mo 2.23 4.19 -4.95; Mo -2.23 4.19 -4.95; Mo -4.46 -3.14 -4.25; Mo -4.46 -3.23 4.25; Mo 0.00 -2.10 -7.21; Mo 4.46 2.00 5.71; Mo -4.46 2.09 -5.71; Mo 0.00 -2.20 7.21; Mo 0.00 4.61 6.43; Mo 0.00 0.41 7.92; Mo 0.00 0.51 -7.92; Mo 0.00 4.70 -6.42; Mo -2.23 2.53 7.22; Mo 2.23 2.53 7.22; Mo 2.23 2.63 -7.21; Mo -2.23 2.63 -7.21; Mo -4.45 -2.10 -7.21; Mo -4.45 -2.19 7.22; Mo -4.46 4.61 6.42; Mo -4.46 0.41 7.93; Mo -4.45 0.52 -7.93; Mo -2.23 -1.58 -8.69; Mo 2.23 -1.58 -8.69; Mo -2.23 -1.69 8.68; Mo 2.23 -1.69 8.68; Mo -4.46 4.71 -6.42; Mo 0.00 3.04 8.68; Mo 0.00 3.15 -8.69; Mo -2.23 -4.21 -7.92; Mo 2.23 -4.21 -7.92; Mo 2.23 -4.31 7.93; Mo -2.23 -4.31 7.93; Mo 2.23 0.92 9.40; Mo -2.23 0.92 9.40; Mo 2.23 1.02 -9.39; Mo -2.23 1.02 -9.39; Mo 0.00 -3.70 -9.39; Mo 0.00 -3.81 9.40; Mo -4.46 3.04 8.68; Mo 0.00 -1.05 -10.18; Mo 0.00 -1.15 10.19; Mo -4.45 3.15 -8.69; Mo 0.00 1.55 -10.88; Mo 0.00 1.45 10.90; Mo -2.23 3.58 10.19; Mo 2.23 3.58 10.19; Mo -4.46 -3.70 -9.39; Mo -2.23 3.68 -10.19; Mo 2.23 3.68 -10.19; Mo -4.46 -3.81 9.40; Mo -4.45 -1.05 -10.19; Mo -4.45 -1.15 10.19; Mo 2.23 -3.17 -10.88; Mo -2.23 -3.17 -10.88; Mo 2.23 -3.27 10.90; Mo -2.23 -3.28 10.90; Mo 2.23 -0.58 11.61; Mo -2.23 -0.58 11.61; Mo -4.45 1.55 -10.88; Mo -4.46 1.45 10.90; Mo -2.23 -0.48 -11.65; Mo 2.23 -0.48 -11.65; Mo 0.00 4.15 11.61; Mo 0.00 4.24 -11.65; Mo 0.00 -2.64 -12.28; Mo 0.00 -2.76 12.29; Mo 2.23 1.97 12.29; Mo -2.23 1.97 12.29; Mo 2.23 2.09 -12.28; Mo -2.23 2.09 -12.28; Mo 4.46 4.15 11.61; Mo -4.46 4.24 -11.65; Mo 4.46 -2.64 -12.28; Mo 4.46 -2.76 12.29; Mo 0.00 -0.04 -13.44; Mo 0.00 2.59 13.63; Mo 2.23 -2.13 13.63; Mo -2.23 -2.13 13.63; Mo 4.46 -0.04 -13.44; Mo 2.23 4.69 -13.44; Mo -2.23 4.69 -13.44; Mo 4.46 2.59 13.63"}, "run_times": ["relaxations with the learned potential PET-MAD, which propose the guest's sites, 3 runs (128 to 144 atoms): 117 to 167 s each on 16 vCPUs (AMD EPYC).", "r²SCAN relaxation, 17 runs (128 to 145 atoms): 169 to 1,454 s each on 8 vCPUs (AMD EPYC, AMD EPYC 9755).", "r²SCAN single point, with a search for lower electronic states, in the DFT code, 7 runs (128 to 145 atoms): 340 to 1,891 s each on 16 vCPUs (AMD EPYC, AMD EPYC 9755).", "r²SCAN single point, with a search for lower electronic states, in the DFT code, 2 runs (128 to 144 atoms): 41 to 48 s each on one H200.", "PBEsol stresses of the perfect crystal, for its lattice, in the DFT code (1 atoms): 5 s on 16 vCPUs (AMD EPYC).", "PBEsol single point, with a search for lower electronic states, in the DFT code, 3 runs (128 to 144 atoms): 144 to 545 s each on 16 vCPUs (AMD EPYC).", "RPBE stresses of the perfect crystal, for its lattice, in the DFT code (1 atoms): 4 s on 16 vCPUs (AMD EPYC).", "RPBE single point, with a search for lower electronic states, in the DFT code, 3 runs (128 to 144 atoms): 100 to 686 s each on 16 vCPUs (AMD EPYC).", "PBEsol single point, with a search for lower electronic states, in the DFT code, 4 runs (144 to 145 atoms): 24 to 39 s each on one H100.", "RPBE single point, with a search for lower electronic states, in the DFT code, 3 runs (144 to 145 atoms): 27 to 43 s each on one H100.", "RPBE single point, with a search for lower electronic states, in the DFT code (144 atoms): 27 s on one H200.", "r²SCAN relaxation (144 atoms): 19 s on one H200.", "r²SCAN relaxation, 5 runs (144 to 145 atoms): 20 to 26 s each on one H100.", "r²SCAN single point, with a search for lower electronic states, in the DFT code, 3 runs (144 to 145 atoms): 96 to 103 s each on one H100."]}